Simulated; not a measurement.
{"material": "P6₃/mmc Lu(10-10) on C2/c SrGa₄O₇(110)", "family": "metals on semiconductors and insulators", "design": {"substrate": "SrGa4O7", "film": "Lu", "fit": 1}, "method": "One abrupt interface between two stoichiometric slabs in vacuum, at 0 K, with the film strained to the substrate. Indices are on the axes of each space group's standard setting. Each crystal was relaxed beforehand in r²SCAN+rVV10 in VASP. The learned potential PET-MAD ranked its faces and endings, and with D3 chose the arrangement, and but for magnetic metals and some other magnets set the film's thinning and inner displacements and each slab's far face, which DFT holds as they are. r²SCAN+rVV10 in our DFT code (PAW, 480 eV, dipole correction) relaxed up to 6 Å on each side of the interface, and the same atoms of each slab alone, for up to three pairs of endings. The values are those of the pair with the highest work of separation less the cost of its two cuts, which is the potential's less what the bare slabs gain in DFT. Band edges are those of the unstrained bulk crystals in HSE06, plus any spin–orbit shift from r²SCAN in VASP, lined up by the atoms' potentials in each slab's middle, and followed to the interface along any field there.", "check_against_measurements": {"summary": "The barriers were compared with published measurements on 249 pairs, whatever face was measured and with a pair's two barriers related by its measured gap, and were 0.45 eV off for electrons and 0.53 for holes (root mean square), with the largest misses on wide gaps. Their differences between two substrates under one metal beat predicting none, though for electrons only narrowly without the gaps of over 5 eV, but those between two metals on one substrate didn't: they were 0.44 eV off against 0.38, though 70% of those measured at 0.2 eV or more had the right sign. The works were compared with those of 62 pairs, mostly from liquid drops on ceramics or glass and then raised by 28% (the median by which the solid metals' calculated surface energies exceed their liquids' measured surface tensions), and were 0.76 J/m² too high on average, most of all on nitrides, SiC and diamond, and their differences were worse than predicting none (1.04 against 0.54 J/m²). The dipole is unchecked. Where two metals' barriers were calculated to differ by 0.65 eV or more, the measured difference was typically a third of that, so a ranking of metals is the calculation's, and may not hold in real contacts. The 25 electron barriers that were calculated at 0.6 eV or less, with 1.5 eV or more for holes, were 0.5 eV too low on average. About a fifth of the library was added after this comparison: most of its magnets, ordered alloys and semimetals, every crystal of over 24 atoms, and those with Pr, Nd or a noble gas. Eleven electron barriers with those metals, seven of them Cr's, were then 0.77 eV off, or 0.43 without Cr on BN, which was 2.2 eV too low. Three more were stopped unfinished.", "properties": {"electron barrier": {"bar": "missed, with an error in a change of substrate of 0.63 eV, against a bar of 0.40 and 1.31 for predicting no change", "least_change_taken_as_resolved": "0.65 eV"}, "hole barrier": {"bar": "missed, with an error in a change of substrate of 0.80 eV, against a bar of 0.40 and 1.71 for predicting no change", "least_change_taken_as_resolved": "0.8 eV"}}, "failed": {"a barrier's change between two metals on one substrate": "an error of 0.44 eV, against a bar of 0.40 and 0.38 for predicting no change", "work of separation": "an error in a change of 1.04 J/m², against a bar of 0.45 and 0.54 for predicting no change"}}, "known_limit": "Against measurements of liquid metals on crystals with a gap, this method's works of separation did worse than predicting no change. They are those of ideal, clean faces, and can be many times the measured ones, above all on diamond, SiC and nitrides. Where our DFT code holds a lanthanide's 4f shell in the core, it uses pslibrary's PAW files with an added f projector. That projector was set by agreement with VASP, so a repeat in VASP isn't wholly independent.", "warnings": ["The 4f electrons of Lu are held in the core, as for a trivalent atom, by pslibrary's PAW files with an added f projector that was set by agreement with VASP.", "Nothing tests how far the two crystals would react in time, or whether this interface could be grown. Other faces, endings or oxygen contents can give very different values."], "caution": "Some of these results are doubtful; see the notes after them.", "substrate": {"formula": "SrGa4O7", "space_group": "C2/c", "lattice_lengths_A": [13.459, 9.214, 5.705], "face": "(110)", "cells_in_the_ending": 1, "outer_planes_before_relaxing": "GaO, O₂ at 0.6 Å, Sr at 0.9 Å, GaO at 1.4 Å", "on_the_relaxed_bare_face": "each element's outermost atom lies at a depth of 0.0 Å for O, 0.6 Å for Ga and 0.8 Å for Sr", "hse06_gap_eV": 4.37, "r2scan_rvv10_gap_without_spin_orbit_coupling_eV": 3.16, "spin_orbit_coupling_included": true, "bare_ionisation_energy_eV": 7.29, "bare_electron_affinity_eV": 2.91}, "film": {"formula": "Lu", "space_group": "P6_3/mmc", "lattice_lengths_A": [3.5, 3.5, 5.46], "face": "(10-10)", "cells_in_the_ending": 1, "outer_planes_before_relaxing": "Lu, Lu at 1.0 Å", "note": "The lattice lengths are the unstrained crystal's, and the bare levels the strained film's.", "bare_work_function_eV": 3.62}, "fit": "5 cells of Lu(10-10) on 2 of SrGa₄O₇(110), with [2-423] along [1-12], in 90.7 Å² and 184 atoms; the film is strained by −0.3% and −4.8% in the plane and +1.8% along its normal", "values": {"electron_barrier_eV": 0.08, "hole_barrier_eV": 4.29, "work_of_separation_J_per_m2": 3.01, "shortest_distance_across_A": 2.13, "interface_dipole_eV": 0.63}, "standard_errors": {"electron_barrier_eV": 0.2, "hole_barrier_eV": 0.2, "interface_dipole_eV": 0.2}, "definitions": {"electron_barrier_eV": "The substrate's conduction edge less the Fermi level.", "hole_barrier_eV": "The Fermi level less the substrate's valence edge.", "work_of_separation_J_per_m2": "The energy to part the interface into two relaxed slabs, with the film still strained.", "shortest_distance_across_A": "The shortest distance between an atom of the substrate and one of the film.", "interface_dipole_eV": "How far joining raises the film's levels against the substrate's, from where a common vacuum level puts them.", "standard_errors": "Rough allowances for tied endings, a field in a slab, charge in r²SCAN's bands or a semimetal's gap on the k-mesh. They aren't statistical, and leave out the method's own error."}, "search": ["the learned potential PET-MAD, with D3's dispersion, relaxed 32 placings, and has a work of separation of 2.94 J/m² for this one", "SrGa₄O₇ ends, before relaxing and in one cell of its face, in GaO, O₂ at 0.6 Å, Sr at 0.9 Å, GaO at 1.4 Å", "Lu ends, before relaxing and in one cell of its face, in Lu, Lu at 1.0 Å"], "other_endings": [], "bonding": "shortest distance across 2.13 Å (Lu–O, the film's atom first); contacts within 1.17 times their covalent radii and 0.7 Å of both atoms' shortest: Lu–O 13.2 per nm² at 2.13–2.35 Å, Lu–Ga 4.4 per nm² at 2.69–2.89 Å, Lu–Sr 1.1 per nm² at 4.19 Å", "structure": {"cell_A": [[3.883, 7.949, 0.0], [-7.528, 7.949, 0.0], [0.0, 0.0, 48.0]], "symbols": "O Ga O O Sr O Ga Ga O O Ga O O Ga O O Ga Ga O Sr O O Ga O O Ga O O Sr O Ga Ga O O Ga O O Ga O O Ga Ga O Sr O O Ga O O Ga O O Sr O Ga Ga O O Ga O O Ga O O Ga Ga O Sr O O Ga O O Ga O O Sr O Ga Ga O O Ga O O Ga O O Ga Ga O Sr O O Ga O O Ga O O Sr O Ga Ga O O Ga O O Ga O O Ga Ga O Sr O O Ga O O Ga O O Sr O Ga Ga O O Ga O O Ga O O Ga Ga O Sr O O Ga O Lu Lu Lu Lu Lu Lu Lu Lu Lu Lu Lu Lu Lu Lu Lu Lu Lu Lu Lu Lu Lu Lu Lu Lu Lu Lu Lu Lu Lu Lu Lu Lu Lu Lu Lu Lu Lu Lu Lu Lu", "substrate_atoms": 144, "positions_from_the_learned_potential_A": [[-4.33, 14.47, 7.3], [-1.04, 5.74, 7.86], [-5.0, 10.17, 7.86], [0.25, 6.93, 8.09], [-6.96, 9.01, 8.15], [-0.95, 4.14, 8.65], [1.95, 6.58, 8.67], [-4.51, 11.27, 9.12], [1.89, 4.86, 9.46], [2.74, 7.88, 9.66], [0.28, 4.12, 10.12], [0.6, 2.35, 10.3], [-4.06, 10.7, 10.81], [-3.65, 8.93, 10.96], [-0.41, 5.15, 11.42], [-5.3, 8.17, 11.49], [-6.49, 9.54, 11.9], [0.3, 6.52, 12.36], [-2.46, 8.85, 12.42], [-4.04, 12.17, 12.87], [1.96, 6.19, 13.05], [-5.85, 10.52, 13.26], [3.16, 7.47, 13.68], [-0.89, 6.7, 13.76], [-0.69, 3.74, 14.8], [0.97, 2.97, 14.88], [2.44, 7.87, 15.31], [-5.37, 12.19, 15.51], [0.63, 6.22, 15.69], [-6.66, 9.54, 16.14], [-3.71, 11.86, 16.21], [-2.62, 8.83, 16.69], [-3.8, 10.22, 17.1], [-1.17, 5.32, 17.12], [-5.47, 9.47, 17.59], [0.63, 7.7, 17.77], [-2.22, 8.08, 18.31], [-3.64, 14.26, 18.48], [-6.12, 10.46, 18.95], [2.22, 5.56, 18.97], [1.03, 6.95, 19.39], [-5.4, 11.86, 19.86], [-0.63, 6.24, 19.93], [-2.22, 9.56, 20.38], [-3.74, 11.53, 20.56], [1.68, 7.91, 20.77], [-0.73, 4.86, 21.19], [0.93, 4.09, 21.27], [-6.4, 9.08, 22.31], [-4.74, 8.31, 22.39], [-3.26, 13.21, 22.82], [-3.55, 9.58, 23.02], [-5.07, 11.56, 23.2], [0.92, 6.97, 23.72], [-0.05, 1.33, 23.73], [-0.74, 6.19, 24.16], [-3.74, 15.59, 24.7], [0.67, 2.7, 24.72], [2.06, 6.99, 25.2], [2.53, 5.24, 25.46], [-0.33, 5.45, 25.78], [0.07, 3.68, 26.11], [1.36, 8.03, 26.56], [-3.48, 10.97, 26.86], [-4.69, 12.42, 27.08], [-3.75, 9.24, 27.47], [1.17, 3.81, 27.62], [-0.5, 6.94, 27.66], [0.01, 1.03, 27.7], [-4.44, 13.39, 28.67], [-6.82, 9.27, 29.4], [-4.9, 8.7, 28.85], [-2.51, 6.52, 7.3], [-2.86, 13.69, 7.86], [0.71, 10.17, 7.86], [-5.45, 6.93, 8.09], [-1.26, 9.01, 8.15], [-2.77, 12.09, 8.65], [-3.76, 6.58, 8.67], [-2.69, 3.32, 9.12], [-3.82, 4.86, 9.46], [-2.97, 7.88, 9.66], [-1.55, 12.07, 10.12], [-1.22, 10.3, 10.3], [-2.23, 2.75, 10.81], [2.06, 8.93, 10.96], [-2.23, 13.1, 11.42], [0.41, 8.17, 11.49], [-0.79, 9.54, 11.9], [-5.4, 6.52, 12.36], [-0.63, 0.9, 12.42], [-2.22, 4.22, 12.87], [-3.74, 6.19, 13.05], [-0.14, 10.52, 13.26], [-2.55, 7.47, 13.68], [-2.71, 14.65, 13.76], [-2.52, 11.69, 14.8], [-0.86, 10.92, 14.88], [-3.26, 7.87, 15.31], [-3.55, 4.24, 15.51], [-5.07, 6.22, 15.69], [-0.95, 9.54, 16.14], [-1.89, 3.91, 16.21], [-0.79, 0.88, 16.69], [-1.98, 2.27, 17.1], [-3.0, 13.27, 17.12], [0.24, 9.47, 17.59], [-5.07, 7.7, 17.77], [3.49, 8.08, 18.31], [-1.82, 6.31, 18.48], [-0.41, 10.46, 18.95], [-3.49, 5.56, 18.97], [-4.67, 6.95, 19.39], [-3.58, 3.91, 19.86], [-2.46, 14.19, 19.93], [-0.4, 1.61, 20.38], [-1.92, 3.58, 20.56], [-4.03, 7.91, 20.77], [-2.55, 12.81, 21.19], [-0.89, 12.04, 21.27], [-0.69, 9.08, 22.31], [0.97, 8.31, 22.39], [-1.44, 5.26, 22.82], [2.16, 9.58, 23.02], [-3.25, 3.61, 23.2], [-4.84, 6.93, 23.63], [-1.89, 9.24, 23.68], [-2.61, 14.15, 24.16], [-1.9, 7.62, 24.63], [-1.23, 10.62, 24.63], [-3.59, 6.92, 25.01], [-3.24, 5.15, 25.24], [-2.21, 13.27, 25.73], [-1.84, 11.51, 26.04], [-4.3, 7.99, 26.28], [-1.64, 3.12, 26.67], [-2.97, 4.44, 26.86], [2.16, 9.4, 27.47], [-0.53, 11.29, 27.35], [-6.27, 7.03, 27.35], [-2.17, 8.7, 28.38], [-2.46, 5.56, 28.25], [-1.24, 12.94, 30.11], [1.35, 9.95, 29.15], [-0.5, 6.51, 40.7], [2.14, 4.92, 39.6], [-2.02, 5.72, 37.76], [0.62, 4.13, 36.68], [-0.47, 6.53, 34.82], [2.16, 4.86, 33.3], [-0.37, 6.64, 31.71], [1.46, 4.27, 29.77], [-2.74, 11.28, 40.7], [-0.09, 9.69, 39.6], [-4.25, 10.49, 37.76], [-1.61, 8.9, 36.68], [-2.72, 11.27, 34.88], [-0.16, 9.77, 33.4], [-2.88, 11.2, 31.81], [-0.84, 10.17, 29.2], [2.56, 8.1, 40.7], [-2.32, 14.46, 39.6], [1.04, 7.31, 37.76], [-3.85, 13.67, 36.68], [2.62, 8.13, 34.38], [-2.23, 14.31, 33.61], [2.05, 8.95, 31.01], [-3.65, 14.19, 30.53], [-3.56, 4.92, 40.7], [-0.91, 3.33, 39.6], [-1.19, 12.08, 37.76], [1.45, 10.49, 36.68], [-3.52, 4.9, 35.08], [-0.89, 3.46, 33.34], [-3.5, 5.03, 32.24], [-1.97, 4.19, 29.78], [-5.8, 9.69, 40.7], [-3.15, 8.1, 39.6], [0.22, 0.95, 37.76], [-4.67, 7.31, 36.68], [-5.81, 9.71, 34.92], [-3.13, 8.1, 33.49], [-6.02, 9.41, 31.95], [-3.42, 7.4, 29.79]], "relaxed_positions_A": [[-4.33, 14.47, 7.3], [-1.04, 5.74, 7.86], [-5.0, 10.17, 7.86], [0.25, 6.93, 8.09], [-6.96, 9.01, 8.15], [-0.95, 4.14, 8.65], [1.95, 6.58, 8.67], [-4.51, 11.27, 9.12], [1.89, 4.86, 9.46], [2.74, 7.88, 9.66], [0.28, 4.12, 10.12], [0.6, 2.35, 10.3], [-4.06, 10.7, 10.81], [-3.65, 8.93, 10.96], [-0.41, 5.15, 11.42], [-5.3, 8.17, 11.49], [-6.49, 9.54, 11.9], [0.3, 6.52, 12.36], [-2.46, 8.85, 12.42], [-4.04, 12.17, 12.87], [1.96, 6.19, 13.05], [-5.85, 10.52, 13.26], [3.16, 7.47, 13.68], [-0.89, 6.7, 13.76], [-0.69, 3.74, 14.8], [0.97, 2.97, 14.88], [2.44, 7.87, 15.31], [-5.37, 12.19, 15.51], [0.63, 6.22, 15.69], [-6.66, 9.54, 16.14], [-3.71, 11.86, 16.21], [-2.62, 8.83, 16.69], [-3.8, 10.22, 17.1], [-1.17, 5.32, 17.12], [-5.47, 9.47, 17.59], [0.63, 7.7, 17.77], [-2.22, 8.08, 18.31], [-3.64, 14.26, 18.48], [-6.12, 10.46, 18.95], [2.22, 5.56, 18.97], [1.03, 6.95, 19.39], [-5.4, 11.86, 19.86], [-0.63, 6.24, 19.93], [-2.22, 9.56, 20.38], [-3.74, 11.53, 20.56], [1.68, 7.91, 20.77], [-0.73, 4.86, 21.19], [0.93, 4.09, 21.27], [-6.4, 9.08, 22.31], [-4.74, 8.31, 22.39], [-3.26, 13.21, 22.82], [-3.55, 9.58, 23.02], [-5.07, 11.56, 23.2], [0.93, 6.96, 23.69], [-0.05, 1.33, 23.74], [-0.72, 6.18, 24.16], [-3.71, 15.59, 24.68], [0.62, 2.74, 24.69], [2.08, 6.99, 25.17], [2.63, 5.26, 25.4], [-0.27, 5.43, 25.74], [0.06, 3.65, 26.15], [1.41, 8.06, 26.52], [-3.52, 10.97, 26.76], [-4.66, 12.46, 27.04], [-3.76, 9.25, 27.42], [1.2, 3.89, 27.59], [-0.51, 6.96, 27.54], [0.06, 1.22, 27.63], [-4.43, 13.47, 28.58], [-6.74, 9.36, 29.39], [-4.89, 8.6, 28.75], [-2.51, 6.52, 7.3], [-2.86, 13.69, 7.86], [0.71, 10.17, 7.86], [-5.45, 6.93, 8.09], [-1.26, 9.01, 8.15], [-2.77, 12.09, 8.65], [-3.76, 6.58, 8.67], [-2.69, 3.32, 9.12], [-3.82, 4.86, 9.46], [-2.97, 7.88, 9.66], [-1.55, 12.07, 10.12], [-1.22, 10.3, 10.3], [-2.23, 2.75, 10.81], [2.06, 8.93, 10.96], [-2.23, 13.1, 11.42], [0.41, 8.17, 11.49], [-0.79, 9.54, 11.9], [-5.4, 6.52, 12.36], [-0.63, 0.9, 12.42], [-2.22, 4.22, 12.87], [-3.74, 6.19, 13.05], [-0.14, 10.52, 13.26], [-2.55, 7.47, 13.68], [-2.71, 14.65, 13.76], [-2.52, 11.69, 14.8], [-0.86, 10.92, 14.88], [-3.26, 7.87, 15.31], [-3.55, 4.24, 15.51], [-5.07, 6.22, 15.69], [-0.95, 9.54, 16.14], [-1.89, 3.91, 16.21], [-0.79, 0.88, 16.69], [-1.98, 2.27, 17.1], [-3.0, 13.27, 17.12], [0.24, 9.47, 17.59], [-5.07, 7.7, 17.77], [3.49, 8.08, 18.31], [-1.82, 6.31, 18.48], [-0.41, 10.46, 18.95], [-3.49, 5.56, 18.97], [-4.67, 6.95, 19.39], [-3.58, 3.91, 19.86], [-2.46, 14.19, 19.93], [-0.4, 1.61, 20.38], [-1.92, 3.58, 20.56], [-4.03, 7.91, 20.77], [-2.55, 12.81, 21.19], [-0.89, 12.04, 21.27], [-0.69, 9.08, 22.31], [0.97, 8.31, 22.39], [-1.44, 5.26, 22.82], [2.16, 9.58, 23.02], [-3.25, 3.61, 23.2], [-4.82, 6.88, 23.58], [-1.88, 9.24, 23.7], [-2.6, 14.13, 24.18], [-1.88, 7.6, 24.62], [-1.24, 10.65, 24.62], [-3.59, 6.9, 24.98], [-3.19, 5.15, 25.21], [-2.12, 13.3, 25.74], [-1.85, 11.53, 26.06], [-4.32, 8.03, 26.17], [-1.65, 3.18, 26.77], [-3.02, 4.46, 26.86], [2.17, 9.41, 27.51], [-0.54, 11.27, 27.37], [-6.34, 7.14, 27.28], [-2.17, 8.7, 28.3], [-2.51, 5.64, 28.21], [-1.24, 12.84, 30.02], [1.35, 9.95, 29.17], [-0.51, 6.61, 40.78], [2.14, 5.02, 39.68], [-2.02, 5.82, 37.84], [0.62, 4.23, 36.76], [-0.45, 6.67, 34.89], [2.16, 4.96, 33.35], [-0.39, 6.67, 31.71], [1.44, 4.39, 29.67], [-2.74, 11.38, 40.78], [-0.1, 9.79, 39.68], [-4.26, 10.59, 37.84], [-1.62, 9.0, 36.76], [-2.76, 11.36, 34.9], [-0.13, 9.9, 33.49], [-2.88, 11.24, 31.78], [-0.84, 10.11, 29.19], [2.55, 8.2, 40.78], [-2.33, 14.56, 39.68], [1.04, 7.41, 37.84], [-3.85, 13.77, 36.76], [2.62, 8.23, 34.45], [-2.24, 14.4, 33.59], [2.08, 8.98, 31.05], [-3.6, 14.2, 30.41], [-3.57, 5.02, 40.78], [-0.92, 3.43, 39.68], [-1.2, 12.18, 37.84], [1.44, 10.59, 36.76], [-3.51, 5.02, 35.09], [-0.91, 3.59, 33.46], [-3.51, 5.14, 32.19], [-1.97, 4.18, 29.69], [-5.8, 9.79, 40.78], [-3.15, 8.2, 39.68], [0.21, 1.05, 37.84], [-4.68, 7.41, 36.76], [-5.81, 9.8, 34.98], [-3.14, 8.19, 33.52], [-6.07, 9.7, 31.97], [-3.43, 7.28, 29.6]], "largest_force_eV_per_A": 0.049}, "notes_on_the_results": {"warnings": ["The Fermi level has reached r²SCAN's own conduction band, whose carriers hold it back, so the barriers are less sure. The edges are read just behind the relaxed atoms.", "The joined cell has rearranged, moving an atom of Ga in SrGa₄O₇ by 3.0 Å and an atom of Lu in Lu by 2.0 Å, and another search could end elsewhere.", "The crystals have begun to react or mix, and the values include that. These atoms have lost at least half of their shortest bonds to their own crystal, and are bonded to the other: 2 O of SrGa₄O₇ (from Ga to Lu), 1 Ga of SrGa₄O₇ (from O to Lu) and 1 Lu of Lu (from Lu to O).", "In the joined cell, through much of the slab of Lu, some distances between neighbours have changed by about 0.3 Å beyond any strain, so it may no longer have the structure that is named."]}, "run_times": ["structure search with the learned potential PET-MAD and D3 (184 atoms): 542 s on 16 vCPUs (AMD EPYC).", "r²SCAN+rVV10 potentials and edges of a bulk crystal in our DFT code (24 atoms): 7 s on 16 vCPUs (AMD EPYC).", "HSE06 band edges of a bulk crystal in our DFT code (24 atoms): 18 s on 60 vCPUs (AMD EPYC).", "r²SCAN+rVV10 relaxation of a slab in our DFT code, 3 runs (40 to 184 atoms): 86 to 5,161 s each on 16 vCPUs (AMD EPYC).", "r²SCAN+rVV10 single point of a slab in our DFT code (184 atoms): 908 s on 60 vCPUs (AMD EPYC).", "r²SCAN+rVV10 relaxation of a slab in our DFT code (144 atoms): 159 s on 16 vCPUs (AMD EPYC).", "r²SCAN+rVV10 single point of a slab in our DFT code (144 atoms): 364 s on 16 vCPUs (AMD EPYC).", "r²SCAN+rVV10 single point of a slab in our DFT code (40 atoms): 186 s on 16 vCPUs (Intel Xeon)."]}